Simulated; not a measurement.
{"series": "Diffusion of In along the Σ9 (221)[1-10] symmetric tilt boundary of metals", "what_changes": "the host", "about": "These values are gathered from the members' own records, and the series may have further members that aren't given here. A pair of members is compared in the methods that have both. The methods disagree on it if two put it in opposite orders, each by more than any stated margin, and it's otherwise too close to tell if one is within that margin. Signs are counted likewise. A percentage is null where the mean size is within the margin. Agreement between methods doesn't show that they're right.", "quantities": [{"quantity": "activation energy in the easiest direction, in eV", "methods_and_checks": [{"for": ["Ni (fcc)"], "about": "Each activation energy counts from the lowest state in its own cell, so a boundary that binds the mover can have a higher one than the crystal and still carry more. H, B, C, N and O were made to travel only as interstitials. This sort missed its lab check, of activation energies in metals. Differences between guests in one metal were off by 0.41 eV, or 148% of their measured size. Differences between metals' self-diffusion were off by 0.50 eV, or 54% of their measured size. Most guests' measurements are of the triple product, which includes segregation, and were compared with the route's top over the guest in the perfect crystal. The median of three of our higher-energy boundaries stood for a polycrystal. Each was taken in its easiest direction, though a real polycrystal needs the harder ones too."}, {"for": ["Cu (fcc)"], "about": "r²SCAN forms and saddles in the DFT code, from a learned potential's search, with the other methods as single points on those structures, scaled to their own lattices. They're at 0 K, with one defect in a small periodic cell. Each activation energy counts from the lowest state in its own cell, so a boundary that binds the mover can have a higher one than the crystal and still carry more. H, B, C, N and O were made to travel only as interstitials. This sort missed its lab check, of activation energies in metals. Differences between guests in one metal were off by 0.41 eV, or 148% of their measured size. Differences between metals' self-diffusion were off by 0.50 eV, or 54% of their measured size. Most guests' measurements are of the triple product, which includes segregation, and were compared with the route's top over the guest in the perfect crystal. The median of three of our higher-energy boundaries stood for a polycrystal. Each was taken in its easiest direction, though a real polycrystal needs the harder ones too."}], "members": [{"member": "Ni (fcc)"}, {"member": "Cu (fcc)", "r²SCAN": 0.87, "PBEsol": 0.87, "RPBE": 0.76}]}, {"quantity": "segregation energy of the lowest state, in eV (negative where it's bound)", "methods_and_checks": [{"for": ["Ni (fcc)"], "about": "Each activation energy counts from the lowest state in its own cell, so a boundary that binds the mover can have a higher one than the crystal and still carry more. H, B, C, N and O were made to travel only as interstitials. This sort missed its lab check, of activation energies in metals. Differences between guests in one metal were off by 0.41 eV, or 148% of their measured size. Differences between metals' self-diffusion were off by 0.50 eV, or 54% of their measured size. Most guests' measurements are of the triple product, which includes segregation, and were compared with the route's top over the guest in the perfect crystal. The median of three of our higher-energy boundaries stood for a polycrystal. Each was taken in its easiest direction, though a real polycrystal needs the harder ones too."}, {"for": ["Cu (fcc)"], "about": "r²SCAN forms and saddles in the DFT code, from a learned potential's search, with the other methods as single points on those structures, scaled to their own lattices. They're at 0 K, with one defect in a small periodic cell. Each activation energy counts from the lowest state in its own cell, so a boundary that binds the mover can have a higher one than the crystal and still carry more. H, B, C, N and O were made to travel only as interstitials. This sort missed its lab check, of activation energies in metals. Differences between guests in one metal were off by 0.41 eV, or 148% of their measured size. Differences between metals' self-diffusion were off by 0.50 eV, or 54% of their measured size. Most guests' measurements are of the triple product, which includes segregation, and were compared with the route's top over the guest in the perfect crystal. The median of three of our higher-energy boundaries stood for a polycrystal. Each was taken in its easiest direction, though a real polycrystal needs the harder ones too."}], "members": [{"member": "Ni (fcc)"}, {"member": "Cu (fcc)", "r²SCAN": -0.46, "PBEsol": -0.48, "RPBE": -0.41}]}, {"quantity": "activation energy in the easiest direction less the perfect crystal's, in eV", "methods_and_checks": [{"for": ["Ni (fcc)"], "about": "Each activation energy counts from the lowest state in its own cell, so a boundary that binds the mover can have a higher one than the crystal and still carry more. H, B, C, N and O were made to travel only as interstitials. This sort missed its lab check, of activation energies in metals. Differences between guests in one metal were off by 0.41 eV, or 148% of their measured size. Differences between metals' self-diffusion were off by 0.50 eV, or 54% of their measured size. Most guests' measurements are of the triple product, which includes segregation, and were compared with the route's top over the guest in the perfect crystal. The median of three of our higher-energy boundaries stood for a polycrystal. Each was taken in its easiest direction, though a real polycrystal needs the harder ones too."}, {"for": ["Cu (fcc)"], "about": "r²SCAN forms and saddles in the DFT code, from a learned potential's search, with the other methods as single points on those structures, scaled to their own lattices. They're at 0 K, with one defect in a small periodic cell. Each activation energy counts from the lowest state in its own cell, so a boundary that binds the mover can have a higher one than the crystal and still carry more. H, B, C, N and O were made to travel only as interstitials. This sort missed its lab check, of activation energies in metals. Differences between guests in one metal were off by 0.41 eV, or 148% of their measured size. Differences between metals' self-diffusion were off by 0.50 eV, or 54% of their measured size. Most guests' measurements are of the triple product, which includes segregation, and were compared with the route's top over the guest in the perfect crystal. The median of three of our higher-energy boundaries stood for a polycrystal. Each was taken in its easiest direction, though a real polycrystal needs the harder ones too."}], "members": [{"member": "Ni (fcc)"}, {"member": "Cu (fcc)", "r²SCAN": -0.82, "PBEsol": -0.92, "RPBE": -0.71}]}, {"quantity": "activation energy of that mover's dilute flux in the easiest direction less the perfect crystal's, in eV (with the segregation energy counted)", "methods_and_checks": [{"for": ["Ni (fcc)"], "about": "Each activation energy counts from the lowest state in its own cell, so a boundary that binds the mover can have a higher one than the crystal and still carry more. H, B, C, N and O were made to travel only as interstitials. This sort missed its lab check, of activation energies in metals. Differences between guests in one metal were off by 0.41 eV, or 148% of their measured size. Differences between metals' self-diffusion were off by 0.50 eV, or 54% of their measured size. Most guests' measurements are of the triple product, which includes segregation, and were compared with the route's top over the guest in the perfect crystal. The median of three of our higher-energy boundaries stood for a polycrystal. Each was taken in its easiest direction, though a real polycrystal needs the harder ones too."}, {"for": ["Cu (fcc)"], "about": "r²SCAN forms and saddles in the DFT code, from a learned potential's search, with the other methods as single points on those structures, scaled to their own lattices. They're at 0 K, with one defect in a small periodic cell. Each activation energy counts from the lowest state in its own cell, so a boundary that binds the mover can have a higher one than the crystal and still carry more. H, B, C, N and O were made to travel only as interstitials. This sort missed its lab check, of activation energies in metals. Differences between guests in one metal were off by 0.41 eV, or 148% of their measured size. Differences between metals' self-diffusion were off by 0.50 eV, or 54% of their measured size. Most guests' measurements are of the triple product, which includes segregation, and were compared with the route's top over the guest in the perfect crystal. The median of three of our higher-energy boundaries stood for a polycrystal. Each was taken in its easiest direction, though a real polycrystal needs the harder ones too."}], "members": [{"member": "Ni (fcc)"}, {"member": "Cu (fcc)", "r²SCAN": -1.29, "PBEsol": -1.4, "RPBE": -1.12}]}]}